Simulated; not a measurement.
{"material": "Fddd TiGe₂(111) on Cc Cu₂SiS₃(010)", "family": "metals on semiconductors and insulators", "design": {"substrate": "Cu2SiS3", "film": "TiGe2", "fit": 1}, "method": "One abrupt interface between two stoichiometric slabs in vacuum, at 0 K, with the film strained to the substrate. Indices are on the axes of each space group's standard setting. Each crystal was relaxed beforehand in r²SCAN+rVV10 in VASP. The learned potential PET-MAD ranked its faces and endings, and with D3 chose the arrangement, and but for magnetic metals and some other magnets set the film's thinning and inner displacements and each slab's far face, which DFT holds as they are. r²SCAN+rVV10 in our DFT code (PAW, 480 eV, dipole correction) relaxed up to 6 Å on each side of the interface, and the same atoms of each slab alone, for up to three pairs of endings. The values are those of the pair with the highest work of separation less the cost of its two cuts, which is the potential's less what the bare slabs gain in DFT. Band edges are those of the unstrained bulk crystals in HSE06, plus any spin–orbit shift from r²SCAN in VASP, lined up by the atoms' potentials in each slab's middle, and followed to the interface along any field there.", "check_against_measurements": {"summary": "The barriers were compared with published measurements on 249 pairs, whatever face was measured and with a pair's two barriers related by its measured gap, and were 0.45 eV off for electrons and 0.53 for holes (root mean square), with the largest misses on wide gaps. Their differences between two substrates under one metal beat predicting none, though for electrons only narrowly without the gaps of over 5 eV, but those between two metals on one substrate didn't: they were 0.44 eV off against 0.38, though 70% of those measured at 0.2 eV or more had the right sign. The works were compared with those of 62 pairs, mostly from liquid drops on ceramics or glass and then raised by 28% (the median by which the solid metals' calculated surface energies exceed their liquids' measured surface tensions), and were 0.76 J/m² too high on average, most of all on nitrides, SiC and diamond, and their differences were worse than predicting none (1.04 against 0.54 J/m²). The dipole is unchecked. Where two metals' barriers were calculated to differ by 0.65 eV or more, the measured difference was typically a third of that, so a ranking of metals is the calculation's, and may not hold in real contacts. The 25 electron barriers that were calculated at 0.6 eV or less, with 1.5 eV or more for holes, were 0.5 eV too low on average. About a fifth of the library was added after this comparison: most of its magnets, ordered alloys and semimetals, every crystal of over 24 atoms, and those with Pr, Nd or a noble gas. Eleven electron barriers with those metals, seven of them Cr's, were then 0.77 eV off, or 0.43 without Cr on BN, which was 2.2 eV too low. Three more were stopped unfinished.", "properties": {"electron barrier": {"bar": "missed, with an error in a change of substrate of 0.63 eV, against a bar of 0.40 and 1.31 for predicting no change", "least_change_taken_as_resolved": "0.65 eV"}, "hole barrier": {"bar": "missed, with an error in a change of substrate of 0.80 eV, against a bar of 0.40 and 1.71 for predicting no change", "least_change_taken_as_resolved": "0.8 eV"}}, "failed": {"a barrier's change between two metals on one substrate": "an error of 0.44 eV, against a bar of 0.40 and 0.38 for predicting no change", "work of separation": "an error in a change of 1.04 J/m², against a bar of 0.45 and 0.54 for predicting no change"}}, "known_limit": "Against measurements of liquid metals on crystals with a gap, this method's works of separation did worse than predicting no change. They are those of ideal, clean faces, and can be many times the measured ones, above all on diamond, SiC and nitrides. Our DFT code often warns that a k-mesh, which is shifted off Γ, lacks the crystal's symmetry. For 107 bulk crystals with that warning, the HSE06 gaps were within 0.1 eV of VASP's. Its effect on the slabs is untested.", "warnings": ["Nothing tests how far the two crystals would react in time, or whether this interface could be grown. Other faces, endings or oxygen contents can give very different values."], "substrate": {"formula": "Cu2SiS3", "space_group": "Cc", "lattice_lengths_A": [6.284, 11.067, 6.266], "face": "(010)", "cells_in_the_ending": 1, "outer_planes_before_relaxing": "CuSiS₂, Cu₂S₂ at 1.9 Å", "on_the_relaxed_bare_face": "each element's outermost atom lies at a depth of 0.0 Å for S, 0.9 Å for Cu and 0.9 Å for Si", "hse06_gap_eV": 2.51, "r2scan_rvv10_gap_without_spin_orbit_coupling_eV": 1.66, "spin_orbit_coupling_included": true, "bare_ionisation_energy_eV": 6.07, "bare_electron_affinity_eV": 3.56}, "film": {"formula": "TiGe2", "space_group": "Fddd", "lattice_lengths_A": [5.016, 8.589, 8.74], "face": "(111)", "cells_in_the_ending": 1, "outer_planes_before_relaxing": "Ge, Ge at 1.0 Å, Ti at 1.3 Å, Ti at 2.3 Å", "on_the_relaxed_bare_face": "each element's outermost atom lies at a depth of 0.0 Å for Ge and 1.1 Å for Ti", "note": "The lattice lengths are the unstrained crystal's, and the bare levels the strained film's.", "bare_work_function_eV": 4.49}, "fit": "3 cells of TiGe₂(111) on 2 of Cu₂SiS₃(010), with [01-1] along [001], in 74.8 Å² and 150 atoms; the film is strained by +4.3% and −1.5% in the plane and −0.9% along its normal", "values": {"electron_barrier_eV": 1.69, "hole_barrier_eV": 0.81, "work_of_separation_J_per_m2": 1.05, "shortest_distance_across_A": 2.37, "interface_dipole_eV": -0.76}, "standard_errors": {}, "definitions": {"electron_barrier_eV": "The substrate's conduction edge less the Fermi level.", "hole_barrier_eV": "The Fermi level less the substrate's valence edge.", "work_of_separation_J_per_m2": "The energy to part the interface into two relaxed slabs, with the film still strained.", "shortest_distance_across_A": "The shortest distance between an atom of the substrate and one of the film.", "interface_dipole_eV": "How far joining raises the film's levels against the substrate's, from where a common vacuum level puts them."}, "search": ["the learned potential PET-MAD, with D3's dispersion, relaxed 32 placings, and has a work of separation of 1.06 J/m² for this one", "Cu₂SiS₃ ends, before relaxing and in one cell of its face, in CuSiS₂, Cu₂S₂ at 1.9 Å", "TiGe₂ ends, before relaxing and in one cell of its face, in Ge, Ge at 1.0 Å, Ti at 1.3 Å, Ti at 2.3 Å"], "other_endings": [], "bonding": "shortest distance across 2.37 Å (Ge–Si, the film's atom first); contacts within 1.17 times their covalent radii and 0.7 Å of both atoms' shortest: Ge–Si 1.3 per nm² at 2.37 Å, Ge–Cu 4.0 per nm² at 2.38–2.54 Å, Ge–S 4.0 per nm² at 2.45–2.47 Å, Ti–Si 1.3 per nm² at 2.64 Å, Ti–Cu 2.7 per nm² at 2.99 Å", "structure": {"cell_A": [[6.266, 0.0, 0.0], [2.315, 11.931, 0.0], [0.0, 0.0, 46.08]], "symbols": "S S Si Cu S Cu Cu S Cu Si S S S S Si Cu S Cu Cu S Cu Si S S S S Si Cu S Cu Cu S Cu Si S S S S Si Cu S Cu Cu S Cu Si S S S S Si Cu S Cu Cu S Cu Si S S S S Si Cu S Cu Cu S Cu Si S S S S Si Cu S Cu Cu S Cu Si S S S S Si Cu S Cu Cu S Cu Si S S Ge Ge Ti Ti Ge Ge Ge Ge Ti Ti Ge Ge Ge Ge Ti Ti Ge Ge Ge Ge Ti Ti Ge Ge Ge Ge Ti Ti Ge Ge Ge Ge Ti Ti Ge Ge Ge Ge Ti Ti Ge Ge Ge Ge Ti Ti Ge Ge Ge Ge Ti Ti Ge Ge", "substrate_atoms": 96, "positions_from_the_learned_potential_A": [[6.39, 2.33, 6.56], [2.09, 5.19, 6.69], [1.75, 3.28, 7.4], [5.87, 0.33, 7.44], [3.19, 2.32, 8.57], [5.48, 2.97, 8.54], [5.51, 11.92, 8.66], [5.29, 5.27, 8.84], [2.16, 2.99, 10.48], [0.1, 0.13, 10.53], [6.27, 2.23, 10.57], [2.29, 5.31, 10.64], [5.42, 5.3, 12.32], [3.13, 2.23, 12.42], [3.22, 0.14, 12.42], [5.28, 2.99, 12.45], [2.13, 5.27, 14.13], [6.25, 0.01, 14.2], [2.13, 3.0, 14.31], [6.25, 2.29, 14.38], [3.13, 0.01, 16.05], [5.36, 3.12, 16.08], [5.28, 5.22, 16.09], [3.28, 2.32, 16.18], [6.41, 2.32, 17.86], [2.14, 5.22, 17.95], [2.23, 3.12, 17.96], [6.27, 0.01, 17.99], [3.12, 2.29, 19.66], [5.27, 3.0, 19.73], [3.12, 0.01, 19.84], [5.26, 5.27, 19.91], [2.15, 2.99, 21.58], [0.09, 0.14, 21.62], [6.26, 2.23, 21.62], [2.29, 5.3, 21.71], [5.42, 5.31, 23.39], [3.16, 2.25, 23.46], [3.21, 0.16, 23.5], [5.29, 3.03, 23.5], [2.08, 5.34, 25.3], [6.24, 0.01, 25.32], [2.23, 3.06, 25.37], [6.38, 2.28, 25.31], [5.59, 11.85, 27.32], [5.42, 3.02, 27.03], [5.27, 5.14, 27.08], [3.4, 2.22, 27.14], [4.42, 8.29, 6.56], [6.38, 11.16, 6.69], [6.04, 9.25, 7.4], [3.9, 6.3, 7.44], [7.48, 8.29, 8.57], [3.5, 8.93, 8.54], [1.22, 5.96, 8.66], [3.32, 11.24, 8.84], [6.45, 8.96, 10.48], [4.39, 6.1, 10.53], [4.3, 8.19, 10.57], [6.58, 11.27, 10.64], [3.45, 11.27, 12.32], [7.42, 8.2, 12.42], [1.24, 6.11, 12.42], [3.3, 8.96, 12.45], [6.42, 11.24, 14.13], [4.28, 5.98, 14.2], [6.42, 8.96, 14.31], [4.28, 8.26, 14.38], [7.42, 5.97, 16.05], [3.39, 9.09, 16.08], [3.3, 11.18, 16.09], [7.57, 8.28, 16.18], [4.43, 8.28, 17.86], [6.43, 11.18, 17.95], [6.52, 9.09, 17.96], [4.29, 5.97, 17.99], [7.41, 8.26, 19.66], [3.29, 8.96, 19.73], [7.41, 5.98, 19.84], [3.29, 11.24, 19.91], [6.44, 8.96, 21.58], [4.38, 6.11, 21.62], [4.29, 8.2, 21.62], [6.58, 11.27, 21.71], [3.45, 11.26, 23.4], [7.48, 8.19, 23.42], [1.25, 6.11, 23.53], [3.37, 8.94, 23.59], [6.41, 11.24, 25.18], [4.26, 6.01, 25.24], [6.41, 8.96, 25.23], [4.3, 8.25, 25.51], [7.38, 6.13, 27.45], [3.46, 8.92, 27.41], [3.34, 11.14, 27.14], [7.53, 8.49, 27.11], [6.02, 5.57, 39.52], [2.46, 5.36, 38.81], [7.35, 7.67, 38.46], [4.32, 6.93, 37.55], [6.51, 5.3, 37.1], [6.27, 8.51, 36.24], [2.18, 6.89, 35.97], [5.34, 6.11, 34.95], [1.26, 4.51, 34.67], [7.38, 7.68, 33.69], [3.24, 6.08, 33.36], [6.47, 5.27, 32.4], [5.22, 7.62, 32.16], [2.19, 6.92, 31.08], [7.14, 9.2, 30.95], [1.37, 4.48, 29.91], [6.27, 6.7, 29.69], [3.2, 6.18, 28.7], [2.61, 9.54, 39.52], [5.32, 9.33, 38.81], [3.94, 11.64, 38.46], [7.18, 10.91, 37.55], [3.1, 9.28, 37.1], [0.55, 0.56, 36.24], [5.04, 10.87, 35.97], [8.2, 10.09, 34.95], [4.12, 8.49, 34.67], [3.96, 11.65, 33.67], [6.09, 10.05, 33.36], [3.08, 9.25, 32.39], [8.09, 11.58, 32.12], [5.02, 10.84, 31.0], [1.43, 1.21, 30.92], [4.28, 8.37, 29.85], [2.88, 10.68, 29.52], [6.2, 9.92, 28.58], [3.16, 1.59, 39.52], [5.87, 1.38, 38.81], [4.49, 3.69, 38.46], [1.46, 2.95, 37.55], [3.65, 1.33, 37.1], [3.41, 4.53, 36.24], [5.58, 2.91, 35.97], [2.48, 2.13, 34.95], [4.67, 0.53, 34.67], [4.51, 3.7, 33.66], [6.65, 2.1, 33.34], [3.61, 1.26, 32.41], [2.35, 3.64, 32.14], [5.52, 2.9, 31.04], [4.27, 5.22, 30.95], [4.72, 0.39, 29.87], [3.29, 2.66, 29.56], [6.61, 2.16, 28.87]], "relaxed_positions_A": [[6.39, 2.33, 6.56], [2.09, 5.19, 6.69], [1.75, 3.28, 7.4], [5.87, 0.33, 7.44], [3.19, 2.32, 8.57], [5.48, 2.97, 8.54], [5.51, 11.92, 8.66], [5.29, 5.27, 8.84], [2.16, 2.99, 10.48], [0.1, 0.13, 10.53], [6.27, 2.23, 10.57], [2.29, 5.31, 10.64], [5.42, 5.3, 12.32], [3.13, 2.23, 12.42], [3.22, 0.14, 12.42], [5.28, 2.99, 12.45], [2.13, 5.27, 14.13], [6.25, 0.01, 14.2], [2.13, 3.0, 14.31], [6.25, 2.29, 14.38], [3.13, 0.01, 16.05], [5.36, 3.12, 16.08], [5.28, 5.22, 16.09], [3.28, 2.32, 16.18], [6.41, 2.32, 17.86], [2.14, 5.22, 17.95], [2.23, 3.12, 17.96], [6.27, 0.01, 17.99], [3.12, 2.29, 19.66], [5.27, 3.0, 19.73], [3.12, 0.01, 19.84], [5.26, 5.27, 19.91], [2.15, 2.99, 21.58], [0.09, 0.14, 21.62], [6.26, 2.23, 21.62], [2.29, 5.3, 21.71], [5.42, 5.31, 23.38], [3.16, 2.26, 23.46], [3.22, 0.16, 23.5], [5.3, 3.02, 23.51], [2.06, 5.35, 25.3], [6.26, 0.02, 25.32], [2.23, 3.08, 25.36], [6.38, 2.3, 25.34], [5.59, 11.91, 27.32], [5.42, 3.05, 27.05], [5.23, 5.2, 27.04], [3.39, 2.28, 27.14], [4.42, 8.29, 6.56], [6.38, 11.16, 6.69], [6.04, 9.25, 7.4], [3.9, 6.3, 7.44], [7.48, 8.29, 8.57], [3.5, 8.93, 8.54], [1.22, 5.96, 8.66], [3.32, 11.24, 8.84], [6.45, 8.96, 10.48], [4.39, 6.1, 10.53], [4.3, 8.19, 10.57], [6.58, 11.27, 10.64], [3.45, 11.27, 12.32], [7.42, 8.2, 12.42], [1.24, 6.11, 12.42], [3.3, 8.96, 12.45], [6.42, 11.24, 14.13], [4.28, 5.98, 14.2], [6.42, 8.96, 14.31], [4.28, 8.26, 14.38], [7.42, 5.97, 16.05], [3.39, 9.09, 16.08], [3.3, 11.18, 16.09], [7.57, 8.28, 16.18], [4.43, 8.28, 17.86], [6.43, 11.18, 17.95], [6.52, 9.09, 17.96], [4.29, 5.97, 17.99], [7.41, 8.26, 19.66], [3.29, 8.96, 19.73], [7.41, 5.98, 19.84], [3.29, 11.24, 19.91], [6.44, 8.96, 21.58], [4.38, 6.11, 21.62], [4.29, 8.2, 21.62], [6.58, 11.27, 21.71], [3.45, 11.27, 23.41], [7.46, 8.21, 23.44], [1.25, 6.12, 23.51], [3.35, 8.96, 23.58], [6.42, 11.27, 25.21], [4.24, 6.03, 25.2], [6.42, 8.97, 25.28], [4.3, 8.26, 25.49], [7.37, 6.13, 27.42], [3.49, 8.92, 27.39], [3.35, 11.13, 27.15], [7.54, 8.47, 27.15], [5.99, 5.54, 39.54], [2.44, 5.33, 38.83], [7.32, 7.64, 38.48], [4.3, 6.9, 37.57], [6.48, 5.28, 37.12], [6.24, 8.48, 36.26], [2.15, 6.86, 35.99], [5.31, 6.08, 34.97], [1.24, 4.48, 34.69], [7.36, 7.67, 33.69], [3.2, 6.06, 33.36], [6.48, 5.23, 32.4], [5.24, 7.56, 32.14], [2.2, 6.88, 31.04], [7.15, 9.14, 30.95], [1.42, 4.48, 29.9], [6.26, 6.67, 29.65], [3.31, 6.15, 28.62], [2.59, 9.52, 39.54], [5.3, 9.31, 38.83], [3.92, 11.62, 38.48], [7.16, 10.88, 37.57], [3.08, 9.25, 37.12], [0.52, 0.53, 36.26], [5.01, 10.84, 35.99], [8.17, 10.06, 34.97], [4.1, 8.46, 34.69], [3.95, 11.63, 33.68], [6.07, 10.03, 33.35], [3.09, 9.21, 32.4], [8.1, 11.53, 32.14], [5.02, 10.79, 30.98], [1.43, 1.16, 30.95], [4.27, 8.37, 29.86], [2.84, 10.64, 29.51], [6.15, 9.94, 28.53], [3.13, 1.56, 39.54], [5.84, 1.35, 38.83], [4.46, 3.66, 38.48], [1.44, 2.92, 37.57], [3.62, 1.3, 37.12], [3.38, 4.51, 36.26], [5.56, 2.89, 35.99], [2.45, 2.11, 34.97], [4.64, 0.51, 34.69], [4.49, 3.68, 33.67], [6.62, 2.08, 33.34], [3.61, 1.22, 32.41], [2.35, 3.59, 32.14], [5.52, 2.87, 31.03], [4.25, 5.16, 30.95], [4.73, 0.35, 29.91], [3.28, 2.61, 29.57], [6.65, 2.15, 28.86]], "largest_force_eV_per_A": 0.022}, "run_times": ["structure search with the learned potential PET-MAD and D3 (150 atoms): 391 s on 16 vCPUs (AMD EPYC).", "r²SCAN+rVV10 potentials and edges of a bulk crystal in our DFT code (12 atoms): 11 s on 16 vCPUs (AMD EPYC).", "HSE06 band edges of a bulk crystal in our DFT code (12 atoms): 19 s on 16 vCPUs (AMD EPYC).", "r²SCAN+rVV10 relaxation of a slab in our DFT code, 3 runs (54 to 150 atoms): 144 to 806 s each on 16 vCPUs (Intel Xeon).", "r²SCAN+rVV10 single point of a slab in our DFT code (150 atoms): 319 s on 60 vCPUs (Intel Xeon).", "r²SCAN+rVV10 single point of a slab in our DFT code, 2 runs (54 to 96 atoms): 66 to 303 s each on 16 vCPUs (Intel Xeon)."]}